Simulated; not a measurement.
{"series": "Thermal ALD from Ru(dmbd)(CO)3 and Al(CH3)3", "what_changes": "the film or its face", "about": "These values are gathered from the members' own records, and the series may have further members that aren't given here. A pair of members is compared in the methods that have both. The methods disagree on it if two put it in opposite orders, each by more than any stated margin, and it's otherwise too close to tell if one is within that margin. Signs are counted likewise. A percentage is null where the mean size is within the margin. Agreement between methods doesn't show that they're right.", "quantities": [{"quantity": "the lowest temperature at which one dose of the precursor by itself leaves a C atom a nm² in broken ligands, in K", "methods_and_checks": ["Our own mean-field simulations of thermal ALD on one face of the film, every 25 °C from 50 to 650 °C, with rate constants from plane-wave DFT: rev-vdW-DF2's structures and vibrations, and each functional's single points. Doses are 10 Pa of the precursor for 2 s and 100 Pa of each co-reactant for 10 s. optB88-vdW is close kin to rev-vdW-DF2, and RPBE has no dispersion, which can give a molecule a false barrier to landing. The model has only the film's own surface and buries free carbon only where a quantity says so, so it can miss the decomposition that ends a real window. It assumes that by-products never return, so that an uphill cycle can run, that a dose of Si or B limits itself, and that just one layer of a compound film can react in a cycle, and mixes freely. It also assumes that H and a co-reactant's own species don't crowd the precursor's, though in DFT's layers they do. Many windows rest on that, so a note gives rev-vdW-DF2's value with shared crowding where it differs. Each cycle has its own list of steps, whose choice can change a carbon-bearing precursor's growth hundreds of times, and decide whether there is any. A full layer can jam, since a step's products need their whole size in it, which can give a false lack of growth. Growth can be very sensitive to those sizes: making one residue 7% smaller cut one cycle's a hundredfold, and giving fragments that differ only in H their own sizes, in place of one, moved some onsets by over 200 K, in several functionals alike. Growth counts as the film's where it's near its composition, the precursor doesn't go on depositing with its residues, and no one foreign solid stays favoured, with over one atom a nm² of its foreign elements on the face, through all the doses (in unlimited growth, the precursor's) of the last cycle, or of most of the last ones where they swing. One usually is after some dose, so a real film may be impure. Growth doesn't count as self-limited where a longer dose of the precursor, or of a co-reactant with Al or Zn, was found to raise the deposit steeply, to several layers. All four functionals put every checked deposition from a halide, a carbonyl or RuO4 too far uphill, by about half of its enthalpy's mean size, so a lack of growth, or etching, may be false even where they agree. This model missed our pass mark against published processes (70% of each outcome right, and temperatures within 50 K, better than guessing their median and 75% in order). So did an earlier version, whose cases guided its changes. It ran at its own doses, on flat faces, and is fitted to no case, but wasn't built blind to any. Growth counted, self-limited or not, at any temperature that the paper tried, unless one foreign solid stayed favoured. The figures are rev-vdW-DF2's. Its new cases are too few for a pass. Of 6 processes that grew the metal, it grew it in 3, but all of those are just old cases with one more dose. In 6 that grew an oxide or a nitride, it grew no metal, but nothing else either. For 7 precursors, its temperatures of decomposition were a mean 219 K from the published ones (42% of the absolute temperature; +162 K with its sign), or 120 K (23%; +40 K) if their carbon can become graphite, against 85 K for guessing their median. Many of the published ones are only upper bounds, and one is disputed. On the old cases, which are no test of the changes, it grew the metal in 19 of the 24 that did (RPBE in 4, and rev-vdW-DF2 in 2 if every adsorbate crowds every other), and wrongly in 3 of the 11 that didn't. It was off by 78 K (16%; +58 K) in 18 lowest reported temperatures of growth, against 47 K for guessing, and by 267 K (50%; +255 K) in 8 of decomposition, or 126 K (24%; +37 K) with graphite, against 86 K. Temperatures outside 50 to 650 °C count as those ends, and without graphite 9 of the 15 precursors didn't decompose below 650 °C. Most of the processes that grew the metal burn the ligands of Ru, Rh or Ir, and none confirms the model's growth from a chloride, or of a silicide or an aluminide. The model also missed our pass mark on published processes for Co, Cu, Ni, Pt, W and four nitrides, with no silicide or aluminide among them. They were listed beforehand, but the model was then changed after runs on closely related cycles, and a few weren't calculated. In rev-vdW-DF2 it grew the metal in 13 of 15 that did (7 if every adsorbate crowds every other, and 4 in RPBE), though two of those were only a Cu precursor's own decomposition. The count stayed at 13 until more of nitrogen's steps were added, which made it 14, but that came after these results had been seen, so the gain is no test. It grew the metal in just 2 of 12 more that had been set aside as poorer tests. It grew a conducting nitride in 2 of 10 that did, and only from 450 °C. Of 28 that gave an oxide, another nitride or nothing, it wrongly grew the conductor in 11 (4 with that crowding), and nothing in 14. With O₂ or O₃ as the only co-reactant, all 12 processes of Co, Cu, Ni and W really gave oxides, but it gave the metal in 7. It was off by a mean 122 K (23% of the absolute temperature; +89 K with its sign) in 11 lowest reported temperatures of growth, most of all on the nitrides, against 79 K for guessing their median. In 11 temperatures of decomposition, many only bounds and none on Cu or Ni, it was off by 264 K (51%; +264 K), or 135 K (26%; +84 K) with graphite, against 66 K. Those figures count as 650 °C the 2 that didn't grow below that, and the 7 that didn't decompose (1 with graphite)."], "members": [{"member": "RuAl(100)", "note": "None up to 923 K in RPBE. Any metal from the precursor by itself grows at this compound face's rates, though it would soon cover the face, so such growth may be false. The precursor's carbon has no sink in the model's main runs, so any that stays shuts the face, and limits the growth by assumption. A lack of deposition by the precursor alone, or a window's upper end, is therefore no sign that it's stable. In the other limit, if its carbon can also become graphite with no barrier, which may be too easy, the precursor alone first goes on depositing at 425 °C in rev-vdW-DF2. Only bare C atoms and chains become graphite, so any other fragments can jam the face, and delay that by over 100 K."}, {"member": "RuAl(110)", "note": "The precursor's carbon has no sink in the model's main runs, so any that stays shuts the face, and limits the growth by assumption. A lack of deposition by the precursor alone, or a window's upper end, is therefore no sign that it's stable. In the other limit, if its carbon can also become graphite with no barrier, which may be too easy, the precursor alone first goes on depositing at 175 °C in rev-vdW-DF2. Only bare C atoms and chains become graphite, so any other fragments can jam the face, and delay that by over 100 K.", "rev-vdW-DF2": 423.0, "r²SCAN+rVV10": 423.0, "optB88-vdW": 448.0, "RPBE": 398.0}]}, {"quantity": "the lowest temperature at which the precursor by itself goes on depositing if its carbon can also become graphite with no barrier, in K", "methods_and_checks": ["Our own mean-field simulations of thermal ALD on one face of the film, every 25 °C from 50 to 650 °C, with rate constants from plane-wave DFT: rev-vdW-DF2's structures and vibrations, and each functional's single points. Doses are 10 Pa of the precursor for 2 s and 100 Pa of each co-reactant for 10 s. optB88-vdW is close kin to rev-vdW-DF2, and RPBE has no dispersion, which can give a molecule a false barrier to landing. The model has only the film's own surface and buries free carbon only where a quantity says so, so it can miss the decomposition that ends a real window. It assumes that by-products never return, so that an uphill cycle can run, that a dose of Si or B limits itself, and that just one layer of a compound film can react in a cycle, and mixes freely. It also assumes that H and a co-reactant's own species don't crowd the precursor's, though in DFT's layers they do. Many windows rest on that, so a note gives rev-vdW-DF2's value with shared crowding where it differs. Each cycle has its own list of steps, whose choice can change a carbon-bearing precursor's growth hundreds of times, and decide whether there is any. A full layer can jam, since a step's products need their whole size in it, which can give a false lack of growth. Growth can be very sensitive to those sizes: making one residue 7% smaller cut one cycle's a hundredfold, and giving fragments that differ only in H their own sizes, in place of one, moved some onsets by over 200 K, in several functionals alike. Growth counts as the film's where it's near its composition, the precursor doesn't go on depositing with its residues, and no one foreign solid stays favoured, with over one atom a nm² of its foreign elements on the face, through all the doses (in unlimited growth, the precursor's) of the last cycle, or of most of the last ones where they swing. One usually is after some dose, so a real film may be impure. Growth doesn't count as self-limited where a longer dose of the precursor, or of a co-reactant with Al or Zn, was found to raise the deposit steeply, to several layers. All four functionals put every checked deposition from a halide, a carbonyl or RuO4 too far uphill, by about half of its enthalpy's mean size, so a lack of growth, or etching, may be false even where they agree. This model missed our pass mark against published processes (70% of each outcome right, and temperatures within 50 K, better than guessing their median and 75% in order). So did an earlier version, whose cases guided its changes. It ran at its own doses, on flat faces, and is fitted to no case, but wasn't built blind to any. Growth counted, self-limited or not, at any temperature that the paper tried, unless one foreign solid stayed favoured. The figures are rev-vdW-DF2's. Its new cases are too few for a pass. Of 6 processes that grew the metal, it grew it in 3, but all of those are just old cases with one more dose. In 6 that grew an oxide or a nitride, it grew no metal, but nothing else either. For 7 precursors, its temperatures of decomposition were a mean 219 K from the published ones (42% of the absolute temperature; +162 K with its sign), or 120 K (23%; +40 K) if their carbon can become graphite, against 85 K for guessing their median. Many of the published ones are only upper bounds, and one is disputed. On the old cases, which are no test of the changes, it grew the metal in 19 of the 24 that did (RPBE in 4, and rev-vdW-DF2 in 2 if every adsorbate crowds every other), and wrongly in 3 of the 11 that didn't. It was off by 78 K (16%; +58 K) in 18 lowest reported temperatures of growth, against 47 K for guessing, and by 267 K (50%; +255 K) in 8 of decomposition, or 126 K (24%; +37 K) with graphite, against 86 K. Temperatures outside 50 to 650 °C count as those ends, and without graphite 9 of the 15 precursors didn't decompose below 650 °C. Most of the processes that grew the metal burn the ligands of Ru, Rh or Ir, and none confirms the model's growth from a chloride, or of a silicide or an aluminide. The model also missed our pass mark on published processes for Co, Cu, Ni, Pt, W and four nitrides, with no silicide or aluminide among them. They were listed beforehand, but the model was then changed after runs on closely related cycles, and a few weren't calculated. In rev-vdW-DF2 it grew the metal in 13 of 15 that did (7 if every adsorbate crowds every other, and 4 in RPBE), though two of those were only a Cu precursor's own decomposition. The count stayed at 13 until more of nitrogen's steps were added, which made it 14, but that came after these results had been seen, so the gain is no test. It grew the metal in just 2 of 12 more that had been set aside as poorer tests. It grew a conducting nitride in 2 of 10 that did, and only from 450 °C. Of 28 that gave an oxide, another nitride or nothing, it wrongly grew the conductor in 11 (4 with that crowding), and nothing in 14. With O₂ or O₃ as the only co-reactant, all 12 processes of Co, Cu, Ni and W really gave oxides, but it gave the metal in 7. It was off by a mean 122 K (23% of the absolute temperature; +89 K with its sign) in 11 lowest reported temperatures of growth, most of all on the nitrides, against 79 K for guessing their median. In 11 temperatures of decomposition, many only bounds and none on Cu or Ni, it was off by 264 K (51%; +264 K), or 135 K (26%; +84 K) with graphite, against 66 K. Those figures count as 650 °C the 2 that didn't grow below that, and the 7 that didn't decompose (1 with graphite)."], "members": [{"member": "RuAl(100)", "note": "No temperature can be given in RPBE. Any metal from the precursor by itself grows at this compound face's rates, though it would soon cover the face, so such growth may be false. The precursor's carbon has no sink in the model's main runs, so any that stays shuts the face, and limits the growth by assumption. A lack of deposition by the precursor alone, or a window's upper end, is therefore no sign that it's stable. In the other limit, if its carbon can also become graphite with no barrier, which may be too easy, the precursor alone first goes on depositing at 425 °C in rev-vdW-DF2. Only bare C atoms and chains become graphite, so any other fragments can jam the face, and delay that by over 100 K.", "rev-vdW-DF2": 698.0, "r²SCAN+rVV10": 773.0, "optB88-vdW": 698.0}, {"member": "RuAl(110)", "note": "The precursor's carbon has no sink in the model's main runs, so any that stays shuts the face, and limits the growth by assumption. A lack of deposition by the precursor alone, or a window's upper end, is therefore no sign that it's stable. In the other limit, if its carbon can also become graphite with no barrier, which may be too easy, the precursor alone first goes on depositing at 175 °C in rev-vdW-DF2. Only bare C atoms and chains become graphite, so any other fragments can jam the face, and delay that by over 100 K.", "rev-vdW-DF2": 448.0, "r²SCAN+rVV10": 473.0, "optB88-vdW": 448.0, "RPBE": 523.0}], "agreement": {"margin": 25.0, "all methods but RPBE": {"on_each_member's_sign": {"agree": 2, "disagree": 0}, "on_each_pair's_order": {"agree": 1, "disagree": 0}}, "all methods": {"on_each_member's_sign": {"agree": 2, "disagree": 0}, "on_each_pair's_order": {"agree": 1, "disagree": 0}}, "r²SCAN+rVV10 against rev-vdW-DF2": {"on_each_member's_sign": {"agree": 2, "disagree": 0}, "on_each_pair's_order": {"agree": 1, "disagree": 0}, "mean_difference": 50.0, "mean_absolute_difference_as_percent_of_the_mean_size": 8.7, "mean_absolute_difference_in_changes_between_members_as_percent_of_their_mean_size": 20.0}, "optB88-vdW against rev-vdW-DF2": {"on_each_member's_sign": {"agree": 2, "disagree": 0}, "on_each_pair's_order": {"agree": 1, "disagree": 0}, "mean_difference": 0.0, "mean_absolute_difference_as_percent_of_the_mean_size": 0.0, "mean_absolute_difference_in_changes_between_members_as_percent_of_their_mean_size": 0.0}}}, {"quantity": "the width of the film's window of self-limited growth up to 400 °C, in K (25 for each temperature in it)", "methods_and_checks": ["Our own mean-field simulations of thermal ALD on one face of the film, every 25 °C from 50 to 650 °C, with rate constants from plane-wave DFT: rev-vdW-DF2's structures and vibrations, and each functional's single points. Doses are 10 Pa of the precursor for 2 s and 100 Pa of each co-reactant for 10 s. optB88-vdW is close kin to rev-vdW-DF2, and RPBE has no dispersion, which can give a molecule a false barrier to landing. The model has only the film's own surface and buries free carbon only where a quantity says so, so it can miss the decomposition that ends a real window. It assumes that by-products never return, so that an uphill cycle can run, that a dose of Si or B limits itself, and that just one layer of a compound film can react in a cycle, and mixes freely. It also assumes that H and a co-reactant's own species don't crowd the precursor's, though in DFT's layers they do. Many windows rest on that, so a note gives rev-vdW-DF2's value with shared crowding where it differs. Each cycle has its own list of steps, whose choice can change a carbon-bearing precursor's growth hundreds of times, and decide whether there is any. A full layer can jam, since a step's products need their whole size in it, which can give a false lack of growth. Growth can be very sensitive to those sizes: making one residue 7% smaller cut one cycle's a hundredfold, and giving fragments that differ only in H their own sizes, in place of one, moved some onsets by over 200 K, in several functionals alike. Growth counts as the film's where it's near its composition, the precursor doesn't go on depositing with its residues, and no one foreign solid stays favoured, with over one atom a nm² of its foreign elements on the face, through all the doses (in unlimited growth, the precursor's) of the last cycle, or of most of the last ones where they swing. One usually is after some dose, so a real film may be impure. Growth doesn't count as self-limited where a longer dose of the precursor, or of a co-reactant with Al or Zn, was found to raise the deposit steeply, to several layers. All four functionals put every checked deposition from a halide, a carbonyl or RuO4 too far uphill, by about half of its enthalpy's mean size, so a lack of growth, or etching, may be false even where they agree. This model missed our pass mark against published processes (70% of each outcome right, and temperatures within 50 K, better than guessing their median and 75% in order). So did an earlier version, whose cases guided its changes. It ran at its own doses, on flat faces, and is fitted to no case, but wasn't built blind to any. Growth counted, self-limited or not, at any temperature that the paper tried, unless one foreign solid stayed favoured. The figures are rev-vdW-DF2's. Its new cases are too few for a pass. Of 6 processes that grew the metal, it grew it in 3, but all of those are just old cases with one more dose. In 6 that grew an oxide or a nitride, it grew no metal, but nothing else either. For 7 precursors, its temperatures of decomposition were a mean 219 K from the published ones (42% of the absolute temperature; +162 K with its sign), or 120 K (23%; +40 K) if their carbon can become graphite, against 85 K for guessing their median. Many of the published ones are only upper bounds, and one is disputed. On the old cases, which are no test of the changes, it grew the metal in 19 of the 24 that did (RPBE in 4, and rev-vdW-DF2 in 2 if every adsorbate crowds every other), and wrongly in 3 of the 11 that didn't. It was off by 78 K (16%; +58 K) in 18 lowest reported temperatures of growth, against 47 K for guessing, and by 267 K (50%; +255 K) in 8 of decomposition, or 126 K (24%; +37 K) with graphite, against 86 K. Temperatures outside 50 to 650 °C count as those ends, and without graphite 9 of the 15 precursors didn't decompose below 650 °C. Most of the processes that grew the metal burn the ligands of Ru, Rh or Ir, and none confirms the model's growth from a chloride, or of a silicide or an aluminide. The model also missed our pass mark on published processes for Co, Cu, Ni, Pt, W and four nitrides, with no silicide or aluminide among them. They were listed beforehand, but the model was then changed after runs on closely related cycles, and a few weren't calculated. In rev-vdW-DF2 it grew the metal in 13 of 15 that did (7 if every adsorbate crowds every other, and 4 in RPBE), though two of those were only a Cu precursor's own decomposition. The count stayed at 13 until more of nitrogen's steps were added, which made it 14, but that came after these results had been seen, so the gain is no test. It grew the metal in just 2 of 12 more that had been set aside as poorer tests. It grew a conducting nitride in 2 of 10 that did, and only from 450 °C. Of 28 that gave an oxide, another nitride or nothing, it wrongly grew the conductor in 11 (4 with that crowding), and nothing in 14. With O₂ or O₃ as the only co-reactant, all 12 processes of Co, Cu, Ni and W really gave oxides, but it gave the metal in 7. It was off by a mean 122 K (23% of the absolute temperature; +89 K with its sign) in 11 lowest reported temperatures of growth, most of all on the nitrides, against 79 K for guessing their median. In 11 temperatures of decomposition, many only bounds and none on Cu or Ni, it was off by 264 K (51%; +264 K), or 135 K (26%; +84 K) with graphite, against 66 K. Those figures count as 650 °C the 2 that didn't grow below that, and the 7 that didn't decompose (1 with graphite)."], "members": [{"member": "RuAl(100)", "note": "Any metal from the precursor by itself grows at this compound face's rates, though it would soon cover the face, so such growth may be false. The precursor's carbon has no sink in the model's main runs, so any that stays shuts the face, and limits the growth by assumption. A lack of deposition by the precursor alone, or a window's upper end, is therefore no sign that it's stable. In the other limit, if its carbon can also become graphite with no barrier, which may be too easy, the precursor alone first goes on depositing at 425 °C in rev-vdW-DF2. Only bare C atoms and chains become graphite, so any other fragments can jam the face, and delay that by over 100 K.", "rev-vdW-DF2": 0.0, "r²SCAN+rVV10": 0.0, "optB88-vdW": 0.0, "RPBE": 0.0}, {"member": "RuAl(110)", "note": "The precursor's carbon has no sink in the model's main runs, so any that stays shuts the face, and limits the growth by assumption. A lack of deposition by the precursor alone, or a window's upper end, is therefore no sign that it's stable. In the other limit, if its carbon can also become graphite with no barrier, which may be too easy, the precursor alone first goes on depositing at 175 °C in rev-vdW-DF2. Only bare C atoms and chains become graphite, so any other fragments can jam the face, and delay that by over 100 K.", "rev-vdW-DF2": 0.0, "r²SCAN+rVV10": 0.0, "optB88-vdW": 0.0, "RPBE": 0.0}], "agreement": {"margin": 25.0, "all methods but RPBE": {"on_each_member's_sign": {"agree": 0, "disagree": 0, "too_close_to_tell": 2}, "on_each_pair's_order": {"agree": 0, "disagree": 0, "too_close_to_tell": 1}}, "all methods": {"on_each_member's_sign": {"agree": 0, "disagree": 0, "too_close_to_tell": 2}, "on_each_pair's_order": {"agree": 0, "disagree": 0, "too_close_to_tell": 1}}, "r²SCAN+rVV10 against rev-vdW-DF2": {"on_each_member's_sign": {"agree": 0, "disagree": 0, "too_close_to_tell": 2}, "on_each_pair's_order": {"agree": 0, "disagree": 0, "too_close_to_tell": 1}, "mean_difference": 0.0, "mean_absolute_difference_as_percent_of_the_mean_size": null, "mean_absolute_difference_in_changes_between_members_as_percent_of_their_mean_size": null}, "optB88-vdW against rev-vdW-DF2": {"on_each_member's_sign": {"agree": 0, "disagree": 0, "too_close_to_tell": 2}, "on_each_pair's_order": {"agree": 0, "disagree": 0, "too_close_to_tell": 1}, "mean_difference": 0.0, "mean_absolute_difference_as_percent_of_the_mean_size": null, "mean_absolute_difference_in_changes_between_members_as_percent_of_their_mean_size": null}, "RPBE against rev-vdW-DF2": {"on_each_member's_sign": {"agree": 0, "disagree": 0, "too_close_to_tell": 2}, "on_each_pair's_order": {"agree": 0, "disagree": 0, "too_close_to_tell": 1}, "mean_difference": 0.0, "mean_absolute_difference_as_percent_of_the_mean_size": null, "mean_absolute_difference_in_changes_between_members_as_percent_of_their_mean_size": null}}}]}